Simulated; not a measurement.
{"material": "P6₃mc GaN(0001)A on Fm-3m CeO₂(111)", "family": "junctions of semiconductors and insulators", "design": {"substrate": "CeO2", "film": "GaN", "fit": 1}, "method": "One abrupt interface between two stoichiometric slabs in vacuum, at 0 K, with the film strained to the substrate. Indices are on the axes of each space group's standard setting. Each crystal was relaxed beforehand in r²SCAN+rVV10 in VASP. The learned potential PET-MAD ranked its faces and endings, and with D3 chose the arrangement, and but for magnetic metals and some other magnets set the film's thinning and inner displacements and each slab's far face, which DFT holds as they are. r²SCAN+rVV10 in our DFT code (PAW, 480 eV, dipole correction) relaxed up to 6 Å on each side of the interface, and the same atoms of each slab alone, for up to three pairs of endings. The values are those of the pair with the highest work of separation less the cost of its two cuts, which is the potential's less what the bare slabs gain in DFT. Band edges are those of the unstrained bulk crystals in HSE06, plus any spin–orbit shift from r²SCAN in VASP, lined up by the atoms' potentials in each slab's middle, and followed to the interface along any field there.", "check_against_measurements": {"summary": "The valence offsets were compared with published measurements on 103 pairs, whatever face was measured, and the conduction offsets on 40, many of them derived from measured gaps. They were 0.91 and 0.93 eV off (root mean square). Half of the valence offsets were within 0.38 eV, but 19 missed by over 1 eV, and the worst by 3.9 eV. Sorted afterwards, those with a face that is said to be made neutral by a partly filled plane, or with a warning of a field, did no better than predicting no change, and those with a gap of over 6 eV were about 1.2 eV off. The work and the dipole are unchecked. About a fifth of the library was added after this comparison: most of its magnets, ordered alloys and semimetals, every crystal of over 24 atoms, and those with Pr, Nd or a noble gas.", "properties": {"valence offset": {"bar": "missed, with a mean error in a change of 0.92 eV, against a bar of 0.35 and 1.76 for predicting no change", "least_change_taken_as_resolved": "0.95 eV"}, "conduction offset": {"bar": "missed, with a mean error in a change of 0.70 eV, against a bar of 0.35 and 1.42 for predicting no change", "least_change_taken_as_resolved": "0.95 eV"}}}, "warnings": ["Nothing tests how far the two crystals would react in time, or whether this interface could be grown. Other faces, endings or oxygen contents can give very different values."], "caution": "Some of these results are doubtful; see the notes after them.", "substrate": {"formula": "CeO2", "space_group": "Fm-3m", "lattice_lengths_A": [5.422, 5.422, 5.422], "face": "(111)", "cells_in_the_ending": 1, "outer_planes_before_relaxing": "O, Ce at 0.8 Å, O at 1.6 Å", "on_the_relaxed_bare_face": "each element's outermost atom lies at a depth of 0.0 Å for O and 0.8 Å for Ce", "hse06_gap_eV": 3.48, "r2scan_rvv10_gap_without_spin_orbit_coupling_eV": 2.23, "spin_orbit_coupling_included": true, "bare_ionisation_energy_eV": 7.22, "bare_electron_affinity_eV": 3.74}, "film": {"formula": "GaN", "space_group": "P6_3mc", "lattice_lengths_A": [3.182, 3.182, 5.183], "face": "(0001)A", "cells_in_the_ending": 4, "outer_planes_before_relaxing": "N, Ga₄ at 2.0 Å, N₄ at 2.6 Å", "on_the_relaxed_bare_face": "each element's outermost atom lies at a depth of 0.0 Å for N and 1.1 Å for Ga", "note": "The lattice lengths are the unstrained crystal's, and the bare levels the strained film's.", "hse06_gap_eV": 3.2, "r2scan_rvv10_gap_without_spin_orbit_coupling_eV": 2.32, "spin_orbit_coupling_included": true, "bare_ionisation_energy_eV": 7.33, "bare_electron_affinity_eV": 4.13}, "fit": "4 cells of GaN(0001)A on 3 of CeO₂(111), with [2-1-10] along [1-21], in 38.2 Å² and 126 atoms; the film is strained by +4.3% and +4.3% in the plane and −2.0% along its normal", "values": {"valence_offset_eV": 0.71, "conduction_offset_eV": 0.43, "work_of_separation_J_per_m2": 1.86, "shortest_distance_across_A": 1.88, "interface_dipole_eV": 0.82, "alignment": "staggered (type II), with the lower conduction edge in CeO₂ and the higher valence edge in GaN"}, "standard_errors": {"valence_offset_eV": 0.11, "conduction_offset_eV": 0.11, "interface_dipole_eV": 0.11}, "definitions": {"valence_offset_eV": "The film's valence edge less the substrate's.", "conduction_offset_eV": "The film's conduction edge less the substrate's.", "work_of_separation_J_per_m2": "The energy to part the interface into two relaxed slabs, with the film still strained.", "shortest_distance_across_A": "The shortest distance between an atom of the substrate and one of the film.", "interface_dipole_eV": "How far joining raises the film's levels against the substrate's, from where a common vacuum level puts them.", "standard_errors": "Rough allowances for tied endings, a field in a slab, charge in r²SCAN's bands or a semimetal's gap on the k-mesh. They aren't statistical, and leave out the method's own error."}, "search": ["the learned potential PET-MAD, with D3's dispersion, relaxed 32 placings of 2 pairs of endings, and has a work of separation of 2.00 J/m² for this one", "CeO₂ ends, before relaxing and in one cell of its face, in O, Ce at 0.8 Å, O at 1.6 Å", "GaN(0001)A is made neutral by a partly filled outer plane, and ends, before relaxing and in 4 cells of its face, in N, Ga₄ at 2.0 Å, N₄ at 2.6 Å"], "other_endings": ["in the same DFT with GaN ending in Ga₃, N₄ at 0.6 Å, Ga₄ at 2.6 Å, which ranks 0.69 J/m² behind: valence offset −0.08 eV, conduction offset −0.36 eV, dipole −1.26 eV and work of separation 1.37 J/m², with a bare ionisation energy of 6.04 eV for GaN and Ga–O nearest across (its joined cell's furthest atom, of Ce, moved 1.70 Å; less sure, for next to no gap in the joined cell, states deep in a bare slab's gap, a rearranged joined cell and the start of a reaction or of mixing)"], "bonding": "shortest distance across 1.88 Å (Ga–O, the film's atom first); contacts within 1.17 times their covalent radii and 0.7 Å of both atoms' shortest: Ga–O 7.9 per nm² at 1.88–1.90 Å, N–Ce 7.9 per nm² at 2.39–2.51 Å", "structure": {"cell_A": [[0.0, 6.641, 0.0], [-5.751, -3.32, 0.0], [0.0, 0.0, 53.76]], "symbols": "O Ce O O Ce O O Ce O O Ce O O Ce O O Ce O O Ce O O Ce O O Ce O O Ce O O Ce O O Ce O O Ce O O Ce O O Ce O O Ce O O Ce O O Ce O N N N Ga Ga Ga Ga N N N N Ga Ga Ga Ga N N N N Ga Ga Ga Ga N N N N Ga Ga Ga Ga N N N N Ga Ga Ga Ga N N N N Ga Ga Ga Ga N N N N Ga Ga Ga Ga N N N N Ga Ga Ga Ga N N N N Ga Ga Ga Ga N", "substrate_atoms": 54, "positions_from_the_learned_potential_A": [[-3.83, 0.0, 6.71], [-1.92, 1.11, 7.47], [-3.83, 2.21, 8.26], [-1.92, 1.11, 9.79], [-3.84, 2.22, 10.58], [-3.83, -0.0, 11.36], [-3.83, 2.21, 12.92], [-3.83, 0.0, 13.7], [-1.92, 1.11, 14.48], [-3.83, 0.0, 16.05], [-1.92, 1.11, 16.83], [-3.83, 2.21, 17.61], [-1.93, 1.11, 19.17], [-3.83, 2.21, 19.88], [-3.84, -0.05, 20.77], [-3.85, 2.22, 22.02], [-3.86, 0.11, 23.15], [-1.21, 0.74, 24.48], [-5.75, 3.32, 6.71], [-3.83, 4.43, 7.47], [-5.75, -1.11, 8.26], [-3.83, -2.21, 9.79], [-0.0, 2.22, 10.58], [-5.75, 3.32, 11.36], [0.0, 2.21, 12.92], [-0.0, 0.0, 13.7], [-3.83, 4.43, 14.48], [-0.0, 0.0, 16.05], [-3.83, -2.21, 16.83], [0.0, 2.21, 17.61], [-3.83, 4.42, 19.17], [-0.0, 2.21, 20.01], [-0.04, 0.02, 20.75], [-5.75, -1.14, 22.38], [-5.64, 3.26, 23.12], [-3.79, -1.58, 24.42], [-1.91, 3.32, 6.71], [-5.75, 1.11, 7.47], [-1.92, 5.54, 8.26], [-5.75, 1.11, 9.79], [-1.92, -1.1, 10.58], [-1.92, 3.32, 11.36], [-1.92, 5.53, 12.92], [-1.92, 3.32, 13.7], [-5.75, 1.11, 14.48], [-1.92, 3.32, 16.05], [0.0, 4.43, 16.83], [-1.92, 5.53, 17.61], [-5.74, 1.11, 19.17], [-1.92, 5.53, 20.01], [-1.87, 3.35, 20.78], [-1.9, -1.09, 22.4], [-2.03, 3.27, 23.16], [-0.5, 4.04, 24.42], [-5.62, -1.16, 47.05], [-2.77, 0.48, 47.05], [-2.78, 3.84, 47.05], [-1.0, 3.55, 46.52], [-1.0, 0.76, 46.52], [-3.72, -1.16, 46.58], [-3.41, 2.16, 46.52], [-0.84, 3.84, 44.6], [-0.84, 0.48, 44.6], [-3.72, -1.16, 44.57], [-3.74, 2.16, 44.6], [-5.64, 2.16, 44.02], [-5.6, -1.16, 44.02], [-2.78, 0.47, 44.02], [-2.78, 3.85, 44.02], [-5.64, 2.16, 42.07], [-5.64, -1.16, 42.07], [-2.77, 0.5, 42.07], [-2.77, 3.82, 42.07], [-0.85, 3.82, 41.49], [-0.85, 0.5, 41.49], [-3.72, -1.16, 41.49], [-3.72, 2.16, 41.49], [-0.85, 3.82, 39.53], [-0.85, 0.5, 39.53], [-3.72, -1.16, 39.53], [-3.72, 2.16, 39.53], [-5.64, 2.16, 38.95], [-5.64, -1.16, 38.95], [-2.76, 0.5, 38.95], [-2.76, 3.82, 38.95], [-5.64, 2.16, 36.99], [-5.64, -1.16, 36.99], [-2.77, 0.5, 36.99], [-2.77, 3.82, 36.99], [-0.85, 3.82, 36.41], [-0.85, 0.5, 36.41], [-3.72, -1.16, 36.41], [-3.72, 2.16, 36.41], [-0.85, 3.82, 34.45], [-0.85, 0.5, 34.45], [-3.72, -1.16, 34.45], [-3.72, 2.16, 34.45], [-5.64, 2.16, 33.87], [-5.64, -1.16, 33.87], [-2.76, 0.5, 33.87], [-2.76, 3.82, 33.87], [-5.64, 2.16, 31.91], [-5.64, -1.16, 31.91], [-2.77, 0.5, 31.91], [-2.77, 3.82, 31.91], [-0.85, 3.82, 31.33], [-0.85, 0.5, 31.33], [-3.72, -1.16, 31.33], [-3.72, 2.16, 31.33], [-0.83, 3.83, 29.38], [-0.86, 0.51, 29.38], [-3.72, -1.18, 29.38], [-3.72, 2.16, 29.38], [-5.64, 2.18, 28.8], [-5.64, -1.16, 28.81], [-2.79, 0.48, 28.8], [-2.74, 3.8, 28.8], [-5.64, 2.23, 26.86], [-5.64, -1.16, 26.85], [-2.83, 0.45, 26.86], [-2.7, 3.78, 26.85], [-0.76, 3.87, 26.28], [-0.93, 0.54, 26.32], [-3.73, -1.26, 26.28], [-3.72, 2.15, 26.23], [-3.72, 2.14, 24.35]], "relaxed_positions_A": [[-3.83, 0.0, 6.71], [-1.92, 1.11, 7.47], [-3.83, 2.21, 8.26], [-1.92, 1.11, 9.79], [-3.84, 2.22, 10.58], [-3.83, -0.0, 11.36], [-3.83, 2.21, 12.92], [-3.83, 0.0, 13.7], [-1.92, 1.11, 14.48], [-3.83, 0.0, 16.05], [-1.92, 1.11, 16.83], [-3.83, 2.21, 17.61], [-1.92, 1.11, 19.19], [-3.83, 2.21, 19.9], [-3.83, -0.06, 20.81], [-3.84, 2.22, 22.05], [-3.84, 0.09, 23.15], [-1.27, 0.78, 24.47], [-5.75, 3.32, 6.71], [-3.83, 4.43, 7.47], [-5.75, -1.11, 8.26], [-3.83, -2.21, 9.79], [-0.0, 2.22, 10.58], [-5.75, 3.32, 11.36], [0.0, 2.21, 12.92], [0.0, 0.0, 13.7], [-3.83, 4.43, 14.48], [0.0, 0.0, 16.05], [-3.83, -2.21, 16.83], [0.0, 2.21, 17.61], [-3.83, 4.42, 19.19], [0.0, 2.21, 20.01], [-0.04, 0.02, 20.79], [-5.74, -1.13, 22.4], [-5.64, 3.26, 23.14], [-3.8, -1.62, 24.43], [-1.91, 3.32, 6.71], [-5.75, 1.11, 7.47], [-1.92, 5.54, 8.26], [-5.75, 1.11, 9.79], [-1.92, -1.1, 10.58], [-1.92, 3.32, 11.36], [-1.92, 5.53, 12.92], [-1.92, 3.32, 13.7], [-5.75, 1.11, 14.48], [-1.92, 3.32, 16.05], [0.0, 4.43, 16.83], [-1.92, 5.53, 17.61], [-5.75, 1.1, 19.19], [-1.91, 5.53, 20.01], [-1.87, 3.35, 20.81], [-1.9, -1.11, 22.43], [-2.0, 3.27, 23.16], [-0.47, 4.06, 24.43], [-5.63, -1.16, 47.06], [-2.79, 0.48, 47.06], [-2.8, 3.84, 47.06], [-1.02, 3.55, 46.53], [-1.01, 0.76, 46.53], [-3.74, -1.16, 46.59], [-3.43, 2.16, 46.53], [-0.86, 3.84, 44.61], [-0.85, 0.48, 44.61], [-3.74, -1.16, 44.58], [-3.76, 2.16, 44.61], [-5.66, 2.16, 44.03], [-5.62, -1.16, 44.03], [-2.8, 0.47, 44.03], [-2.8, 3.86, 44.03], [-5.66, 2.16, 42.08], [-5.66, -1.16, 42.08], [-2.78, 0.5, 42.08], [-2.78, 3.82, 42.08], [-0.86, 3.82, 41.5], [-0.86, 0.5, 41.5], [-3.74, -1.16, 41.5], [-3.74, 2.16, 41.5], [-0.86, 3.83, 39.54], [-0.86, 0.51, 39.54], [-3.74, -1.15, 39.54], [-3.74, 2.17, 39.54], [-5.66, 2.17, 38.96], [-5.66, -1.15, 38.96], [-2.78, 0.51, 38.96], [-2.78, 3.83, 38.96], [-5.66, 2.16, 37.0], [-5.66, -1.16, 37.0], [-2.78, 0.5, 37.0], [-2.78, 3.82, 37.0], [-0.86, 3.82, 36.42], [-0.86, 0.5, 36.42], [-3.74, -1.16, 36.42], [-3.74, 2.16, 36.42], [-0.86, 3.83, 34.46], [-0.86, 0.51, 34.46], [-3.74, -1.15, 34.46], [-3.74, 2.17, 34.46], [-5.66, 2.17, 33.88], [-5.66, -1.15, 33.88], [-2.78, 0.51, 33.88], [-2.78, 3.83, 33.88], [-5.66, 2.16, 31.92], [-5.66, -1.16, 31.92], [-2.78, 0.5, 31.92], [-2.78, 3.82, 31.92], [-0.86, 3.82, 31.34], [-0.86, 0.5, 31.34], [-3.74, -1.16, 31.34], [-3.74, 2.16, 31.34], [-0.85, 3.84, 29.39], [-0.88, 0.52, 29.39], [-3.74, -1.18, 29.39], [-3.74, 2.17, 29.39], [-5.66, 2.19, 28.81], [-5.66, -1.15, 28.81], [-2.81, 0.49, 28.81], [-2.76, 3.81, 28.8], [-5.67, 2.25, 26.86], [-5.66, -1.15, 26.85], [-2.85, 0.45, 26.86], [-2.71, 3.79, 26.85], [-0.78, 3.88, 26.29], [-0.96, 0.56, 26.31], [-3.75, -1.26, 26.29], [-3.74, 2.16, 26.23], [-3.74, 2.15, 24.36]], "largest_force_eV_per_A": 0.032}, "notes_on_the_results": {"warnings": ["The slab of GaN carries a field, by which its levels are put 0.71 eV higher at the interface than in its middle. The values are less sure for that.", "Alone, the slab of GaN has states deep in its gap, as a face that isn't fully reconstructed does. Its bare levels, the dipole and the work may therefore be far from a real surface's, and so may the line-up where the crystals hardly bond.", "The joined cell has next to no gap in r²SCAN, so the offsets depend on how the states there are filled.", "Alone, the slab of GaN has rearranged, moving an atom of N by 2.1 Å. Its bare levels are that slab's, and the work is measured against it."]}, "run_times": ["structure search with the learned potential PET-MAD and D3 (126 atoms): 385 s on 16 vCPUs (AMD EPYC).", "r²SCAN+rVV10 potentials and edges of a bulk crystal in our DFT code (3 atoms): 14 s on 16 vCPUs (AMD EPYC).", "HSE06 band edges of a bulk crystal in our DFT code (3 atoms): 74 s on 16 vCPUs (AMD EPYC).", "r²SCAN+rVV10 potentials and edges of a bulk crystal in our DFT code (4 atoms): 6 s on 16 vCPUs (Intel Xeon).", "HSE06 band edges of a bulk crystal in our DFT code (4 atoms): 9 s on 16 vCPUs (Intel Xeon).", "r²SCAN+rVV10 relaxation of a slab in our DFT code, 6 runs (54 to 126 atoms): 330 to 10,489 s each on 16 vCPUs (AMD EPYC, Intel Xeon).", "r²SCAN+rVV10 single point of a slab in our DFT code, 3 runs (54 to 126 atoms): 126 to 2,516 s each on 16 vCPUs (AMD EPYC, Intel Xeon).", "r²SCAN+rVV10 relaxation of a slab in our DFT code, 2 runs (72 atoms): 68 to 95 s each on 16 vCPUs (AMD EPYC).", "r²SCAN+rVV10 single point of a slab in our DFT code, 2 runs (72 atoms): 45 to 50 s each on 16 vCPUs (AMD EPYC, Intel Xeon)."]}